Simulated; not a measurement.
{"formula": "LaNi4Pd", "space_group": "Cmmm", "property": "plasma frequency and Fermi velocity", "method": {"name": "r²SCAN", "program": "The DFT code and BoltzTraP2 26.3.1", "known_error": "In our tests on 28 metals, its plasma frequencies missed the measured ones by 13% in the median and were mostly too high, most of all in the magnets Fe and FeSn, at 1.7 and 2.6 times the measured."}, "notes": ["BoltzTraP2 interpolated the bands from 932 irreducible k-points. The sums over the Fermi surface are at 300 K, without spin–orbit coupling. The plasma frequency is Drude's, unscreened. All electrons are taken to have one mean free path λ, which isn't calculated. Correlations that make electrons heavier are left out.", "These are the figures of the magnetic order that is given, and can change much with that order.", "The remaining notes are on the crystal's structure and ground state.", "r²SCAN can give a metal moments that are too large, or that the real one lacks, and can choose the wrong order."], "values": {"plasma_frequency_eV": 3.91, "rms_fermi_velocity_1e5_m_per_s": 3.36, "resistivity_times_mean_free_path_1e-16_ohm_m2": 12.7, "lowest_plasma_frequency_eV": 3.36, "highest_plasma_frequency_eV": 4.35, "resistivity_times_mean_free_path_along_best_axis_1e-16_ohm_m2": 10.4, "resistivity_times_mean_free_path_along_worst_axis_1e-16_ohm_m2": 17.2, "spin_polarisation_of_current_percent": 11}, "structure": {"cell": {"a": 4.872, "b": 9.166, "c": 4.001}, "sites": [["La", "2a", 0, 0, 0], ["Ni", "4f", 0.25, 0.25, 0.5], ["Ni", "4i", 0, 0.3116, 0], ["Pd", "2c", 0.5, 0, 0.5]], "relaxed_in": "r²SCAN", "starting_structure": "a guess, made by putting other elements into another crystal's structure, and relaxing or resizing it with learned potentials"}, "ground_state": {"method": "r²SCAN", "program": "dft", "energy_above_hull_meV_per_atom": 14, "magnetic_order": "ferromagnetic"}, "notes_on_the_results": {"notes": ["The plasma frequency is 4.35 eV along c, 3.97 along a and 3.36 along b, with a root mean square of 3.91.", "The resistivity times λ is 10.4 × 10⁻¹⁶ Ω m² along c, 12.2 along a and 17.2 along b, with a harmonic mean of 12.7.", "The mean plasma frequency is 2.92 eV for the majority spin and 2.61 eV for the minority spin, which add in squares. In these sums the two spins have 0.15 and 0.62 states per eV and atom, with root-mean-square velocities of 5.63 and 2.50 × 10⁵ m/s. With one relaxation time, the current's spin polarisation is 11%, in favour of the majority spin."]}, "run_times": {"this_property": ["r²SCAN single point with band energies, 6 runs (6 atoms, 960 k-points, spin-polarised): from 17 s (bands at 320 k-points) to 25 s (bands at 466 k-points) on 16 vCPUs (AMD EPYC), summing to 2.0 min.", "BoltzTraP2, band interpolation and Boltzmann transport, 3 runs (6 atoms, 12 bands): from 10 s (150 irreducible k-points) to 13 s (932 irreducible k-points) on 4 vCPUs (AMD EPYC), summing to 36 s.", "Together these used 35 vCPU-minutes."]}}